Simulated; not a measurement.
{"formula": "YPdB4", "space_group": "I4/mmm", "property": "orbital make-up of the electronic states", "method": {"name": "r²SCAN, with Löwdin's projections of the states", "program": "our DFT code", "known_error": "In our tests on 61 crystals, our DFT code and VASP agreed within 0.05 eV on a centre and 1 point on a share nine times in ten, but another choice of orbitals often changes a share by 10 to 60% of itself, and typically moves a centre by 0.1 eV, or by 0.3 for an early metal's d and 0.7 for a metal's p."}, "notes": ["Our DFT code projects the states on free atoms' orbitals, made orthogonal by Löwdin's method, and our own script averages over energy, so counts and shares are approximate.", "A shell's centre is the mean energy of the middle 80% of its filled states, over all its element's atoms, and its marks are the means around their 10% and 90% points. Its count includes its share of the bonds, so a formally empty shell has one too.", "Energies are from the Fermi level, and states are counted down to −12 eV, or −17 for Y 4d and B 2p. A shell may have gaps between its marks, so its centre is a mean and needn't be a level. Weight in a distant band can pull a mark far out, and the centre too.", "Densities of states are of both spins, and are converged to about 5%, except beside narrow peaks and in dips. Those at the Fermi level are averaged over about 0.1 eV, so beside a steep edge they take in its tail.", "The rest of the states lies in shells that aren't named, such as most elements' outer s, or in no orbital, as between the atoms. Most metals' empty p shells aren't projected on, so their neighbours' counts and shares take in part of that weight.", "The d shell of Y is wide enough to take in part of the neighbours' states, so its weight in the filled states and at the Fermi level can be too high."], "structure": {"cell": {"a": 7.842, "c": 8.589}, "sites": [["Y", "4d", 0, 0.5, 0.25], ["Y", "4e", 0, 0, 0.2981], ["Pd", "8i", 0.2387, 0, 0], ["B", "16l", 0.2357, 0.3928, 0], ["B", "16m", 0.2419, 0.2419, 0.1536]], "relaxed_in": "r²SCAN", "starting_structure": "a guess, made by putting other elements into another crystal's structure, and relaxing or resizing it with learned potentials"}, "values": {"filled_shells": {"Y 4d": {"electrons_per_atom": 1.8, "centre_eV": -3.83, "lower_mark_eV": -9.4, "upper_mark_eV": -0.5}, "Pd 4d": {"electrons_per_atom": 8.9, "centre_eV": -4.38, "lower_mark_eV": -6.5, "upper_mark_eV": -2.4}, "B 2p": {"electrons_per_atom": 2.5, "centre_eV": -4.99, "lower_mark_eV": -10.2, "upper_mark_eV": -1.5}}, "states_at_the_fermi_level_per_eV_per_atom": 0.22, "mean_states_per_eV_per_atom_in_ranges_from_the_fermi_level": {"−1.5 to 0 eV": 0.21, "−0.3 to 0 eV": 0.2, "0 to 0.3 eV": 0.28, "0 to 1.5 eV": 0.21}, "shares_at_the_fermi_level_percent": {"B 2p": 42, "Y 4d": 29, "Pd 4d": 22, "the rest": 7}, "states_at_the_fermi_level_per_eV_per_atom_of_its_element": {"Y 4d": 0.38, "Pd 4d": 0.29, "B 2p": 0.14}}, "ground_state": {"method": "r²SCAN", "program": "our DFT code", "energy_above_hull_meV_per_atom": 34, "magnetic_order": "none"}, "notes_on_the_results": {"notes": ["Within 1.5 eV of the Fermi level the density of states, per eV and atom and averaged over about 0.1 eV, is highest (0.29) at −0.85 eV. Within 1.5 eV of the Fermi level it is lowest (0.13) at the upper end of that range."]}, "run_times": {"this_property": ["Our DFT code, r²SCAN single point with density of states (24 atoms, 7×7×7 k-mesh, 12×12×12 k-mesh for the density of states): 39 s on 16 vCPUs (Intel Xeon)."]}}